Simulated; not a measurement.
{"series": "Adsorption of NH2 on the H-ended close-packed faces of group IV", "what_changes": "the crystal", "about": "These values are gathered from the members' own records, and the series may have further members that aren't given here. A pair of members is compared in the methods that have both. The methods disagree on it if two put it in opposite orders, each by more than any stated margin, and it's otherwise too close to tell if one is within that margin. Signs are counted likewise. A percentage is null where the mean size is within the margin. Agreement between methods doesn't show that they're right.", "quantities": [{"quantity": "adsorption energy, in eV", "methods_and_checks": ["Plane-wave PAW DFT, with one adsorbate in a periodic slab's cell. A learned potential proposed the poses, r²SCAN+rVV10 relaxed the best, and the other functionals took its lowest structure, which they relaxed again on metals and left as it was elsewhere, so another form may be lower in them. Each value is for the lowest structure found in which the adsorbate stays whole, counted from the clean slab and the free adsorbate, and is negative for binding. A member that reacted in every start, or in effect in its lowest structure, is missing. Reactions weren't searched for and no barrier was calculated, so a member with no remark on a lower product may be only metastable too. Members can also differ in their cell, as each one's coverage shows, and unlike surfaces in their slab's thickness and in how fully they're ended."], "members": [{"member": "diamond(111), with one H on each top C atom", "note": "1.1 per nm²; no bond to the surface; the search also met a lower product of a reaction, at -0.66 eV in r²SCAN+rVV10; its class is unchecked against measurements", "r²SCAN+rVV10": -0.19, "rev-vdW-DF2": -0.23, "RPBE-D3": -0.21, "HSE06-D3": -0.15, "ωB97M-V": -0.14}, {"member": "4H-SiC(000-1), with one H on each top C atom", "note": "1.0 per nm²; N bonded to the surface's Si at 1.76 Å, with 1 Si–C bond of the slab opened; the search also met a lower product of a reaction, at -0.64 eV in r²SCAN+rVV10; its class is unchecked against measurements", "r²SCAN+rVV10": -0.52, "rev-vdW-DF2": -0.54, "RPBE-D3": -0.48, "HSE06-D3": -0.35, "ωB97M-V": -0.4}, {"member": "4H-SiC(0001), with one H on each top Si atom", "note": "1.0 per nm²; no bond to the surface; the search also met a lower product of a reaction, at -1.29 eV in r²SCAN+rVV10; that product may have a partly filled band, so its energy may depend more than usual on the coverage; its class is unchecked against measurements; its own record has a doubt", "r²SCAN+rVV10": -0.12, "rev-vdW-DF2": -0.14, "RPBE-D3": -0.13, "HSE06-D3": -0.14, "ωB97M-V": -0.12}, {"member": "Si(111), with one H on each top Si atom", "note": "0.9 per nm²; N bonded to the surface's Si at 1.72 Å, with 1 Si–Si bond of the slab opened; the search also met a lower product of a reaction, at -1.73 eV in r²SCAN+rVV10; that product may have a partly filled band, so its energy may depend more than usual on the coverage; its class is unchecked against measurements; its own record has a doubt", "r²SCAN+rVV10": -1.19, "rev-vdW-DF2": -1.34, "RPBE-D3": -1.14, "HSE06-D3": -1.22, "ωB97M-V": -1.18}, {"member": "Ge(111), with one H on each top Ge atom", "note": "0.8 per nm²; N bonded to the surface's Ge at 1.90 Å, with 1 Ge–Ge bond of the slab opened; the search also met a lower product of a reaction, at -1.85 eV in r²SCAN+rVV10; its class is unchecked against measurements", "r²SCAN+rVV10": -0.8, "rev-vdW-DF2": -1.01, "RPBE-D3": -0.72, "HSE06-D3": -0.77, "ωB97M-V": -0.83}], "agreement": {"margin": 0.05, "all methods": {"on_each_member's_sign": {"agree": 5, "disagree": 0}, "on_each_pair's_order": {"agree": 9, "disagree": 0, "too_close_to_tell": 1}}, "rev-vdW-DF2 against r²SCAN+rVV10": {"on_each_member's_sign": {"agree": 5, "disagree": 0}, "on_each_pair's_order": {"agree": 10, "disagree": 0}, "mean_difference": -0.088, "mean_absolute_difference_as_percent_of_the_mean_size": 15.6, "mean_absolute_difference_in_changes_between_members_as_percent_of_their_mean_size": 18.5}, "RPBE-D3 against r²SCAN+rVV10": {"on_each_member's_sign": {"agree": 5, "disagree": 0}, "on_each_pair's_order": {"agree": 10, "disagree": 0}, "mean_difference": 0.028, "mean_absolute_difference_as_percent_of_the_mean_size": 7.1, "mean_absolute_difference_in_changes_between_members_as_percent_of_their_mean_size": 9.5}, "HSE06-D3 against r²SCAN+rVV10": {"on_each_member's_sign": {"agree": 5, "disagree": 0}, "on_each_pair's_order": {"agree": 9, "disagree": 0, "too_close_to_tell": 1}, "mean_difference": 0.038, "mean_absolute_difference_as_percent_of_the_mean_size": 10.3, "mean_absolute_difference_in_changes_between_members_as_percent_of_their_mean_size": 16.7}, "ωB97M-V against r²SCAN+rVV10": {"on_each_member's_sign": {"agree": 5, "disagree": 0}, "on_each_pair's_order": {"agree": 9, "disagree": 0, "too_close_to_tell": 1}, "mean_difference": 0.03, "mean_absolute_difference_as_percent_of_the_mean_size": 7.4, "mean_absolute_difference_in_changes_between_members_as_percent_of_their_mean_size": 12.7}}}]}